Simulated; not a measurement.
{"formula": "NH4FrF2", "space_group": "Pnma", "property": "effective masses", "method": {"name": "r²SCAN without spin–orbit coupling or phonons, as the bare bands' conductivity masses, averaged over each edge's carriers at 300 K", "program": "The DFT code and BoltzTraP2 26.3.1"}, "notes": ["A carrier's mass is the harmonic mean over directions.", "The distance to the next band is the least at one k-point, among the states within 0.1 eV of the edge.", "Spin–orbit coupling on its heavy atoms can change the masses markedly.", "Coordinates of k are in the reciprocal axes of the conventional cell.", "The remaining notes are on the crystal's structure and ground state.", "Nearly all the compounds of Fr from which the hull is built are copies of like elements' compounds, so a missing competing phase is likelier than usual.", "The gap in r²SCAN is typically 20 to 30% too narrow, by our tests.", "With spin–orbit coupling a gap in r²SCAN is usually too narrow, so it needn't be nearer the real one than the gap without."], "caution": "Some of these results are doubtful; see the notes after them.", "values": {"electron_mass_mₑ": 0.45, "electron_masses_by_direction_mₑ": {"along a": 0.43, "along c": 0.45, "along b": 0.48}, "electron_density_of_states_mass_mₑ": 0.45, "effective_density_of_conduction_states_at_300_K_per_cm3": 7.5e+18, "conduction_bottom_at": "Γ", "distance_to_the_next_conduction_band_eV": 0.87, "hole_mass_mₑ": 5.8, "hole_masses_by_direction_mₑ": {"along b": 3.4, "along a": 6.7, "along c": 13}, "hole_density_of_states_mass_mₑ": 9.0, "effective_density_of_valence_states_at_300_K_per_cm3": 6.7e+20, "valence_top_at": "zone-boundary point k = (0, 0.5, 0.5)", "distance_to_the_next_valence_band_eV": 0.0}, "structure": {"cell": {"a": 7.297, "b": 4.224, "c": 13.788}, "sites": [["Fr", "4c", 0.1156, 0.25, 0.1422], ["N", "4c", 0.3534, 0.25, 0.8901], ["H", "4c", 0.2601, 0.25, 0.8321], ["H", "4c", 0.482, 0.25, 0.8585], ["H", "8d", 0.1702, 0.5479, 0.4323], ["F", "4c", 0.1301, 0.25, 0.7395], ["F", "4c", 0.2521, 0.25, 0.4931]], "relaxed_in": "r²SCAN", "starting_structure": "a guess, made by putting other elements into another crystal's structure, with its cell estimated from like compounds, by learned potentials and a fit to DFT's volumes"}, "ground_state": {"method": "r²SCAN", "program": "dft", "energy_above_hull_meV_per_atom": 0, "magnetic_order": "none"}, "notes_on_the_results": {"notes": ["Two bands meet at the valence top, to within 5 meV."], "on_the_method": {"known_error": "We have no test on bands as narrow as its holes', whose masses depend strongly on the functional, and whose real carriers often hop as small polarons, while in our tests the electrons' masses of 12 semiconductors were 8% off HSE06's."}}, "run_times": {"this_property": ["r²SCAN single point with band energies, 6 runs (32 atoms, 24 k-points): from 13 s (bands at 32 k-points) to 76 s (bands at 320 k-points) on 16 vCPUs (Intel Xeon), summing to 4.6 min.", "r²SCAN single point with band energies (32 atoms, 24 k-points, bands at 1 k-point): 27 s on 4 vCPUs (Intel Xeon).", "BoltzTraP2, band interpolation and Boltzmann transport (32 atoms, 18 bands, 467 irreducible k-points): 12 s on 4 vCPUs (Intel Xeon).", "Together these used 77 vCPU-minutes."]}}